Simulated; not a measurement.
{"series": "Wet etching by water, helped by H₃PO₄, with 3 further water molecules: Si(OH)–OSiH₃, with OSiH₃ or NHSiH₃ on the centre", "what_changes": "the number of NHSiH₃ groups on the centre", "about": "These values are gathered from the members' own records, and the series may have further members that aren't given here. A pair of members is compared in the methods that have both. The methods disagree on it if two put it in opposite orders, each by more than any stated margin, and it's otherwise too close to tell if one is within that margin. Signs are counted likewise. A percentage is null where the mean size is within the margin. Agreement between methods doesn't show that they're right.", "quantities": [{"quantity": "the free-energy barrier at 25 °C, in kJ/mol, as the largest rise from the separate reactants, their complex or an intermediate", "methods_and_checks": ["Each cluster is a free molecule, whose name gives the bond that breaks after a dash, or as atoms 1 and 2 of its SMILES, and one step's rate isn't a film's etch rate. The functionals' values are def2-TZVPD single points by PySCF 2.15.1, in SMD water unless another continuum is named, on B3LYP-D4's structures, which a learned potential proposed, and with B3LYP-D4's vibrations. Any CCSD(T) is Psi4 1.11's DLPNO, with MP2's correction to the basis limit and ωB97M-V's solvation. The separate reactants are the cluster alone, and the etchant with its waters, each at 1 mol/L but for water, which is pure. Every method's barrier is along the path whose top is the lowest found by ωB97M-V, though it may start from a minimum beside that path, and every method's highest free energy is on that same path, which needn't be the lowest by the other methods. These calculations missed their check against measurements. ωB97M-V's barriers are 13 kJ/mol (17%) off on average for molecules in water, and order 49 of 53 clearly different pairs rightly, but its differences are about as far off as the measured ones are large. Against films' etch rates it's 27 kJ/mol (30%) off for Si, Ge and their compounds, and 44 (54%) too low for metals' oxides. It orders only 24 of 35 clear pairs of films rightly, and wrongly makes nitride faster than silica in dilute HF, and Ge slower than Si in H₂O₂.", "Water's own path also runs in such a bath, so a barrier above water's doesn't mean that this etchant slows the step."], "members": [{"member": "Si(OSiH₃)₂(OH)–OSiH₃", "note": "Associative.", "ωB97M-V": 71.8, "PBE0-D3(BJ)": 67.0, "r²SCAN-D4": 57.1, "LC-ωPBE-D3(BJ)": 66.3, "ωB97M-V in C-PCM": 68.7}, {"member": "Si(NHSiH₃)(OSiH₃)(OH)–OSiH₃", "note": "Associative.", "ωB97M-V": 79.0, "PBE0-D3(BJ)": 80.2, "r²SCAN-D4": 77.1, "LC-ωPBE-D3(BJ)": 79.5, "ωB97M-V in C-PCM": 96.9}, {"member": "Si(NHSiH₃)₂(OH)–OSiH₃", "note": "Associative.", "ωB97M-V": 65.1, "PBE0-D3(BJ)": 67.0, "r²SCAN-D4": 62.9, "LC-ωPBE-D3(BJ)": 65.8, "ωB97M-V in C-PCM": 71.3}], "agreement": {"margin": 4.0, "all methods": {"on_each_member's_sign": {"agree": 3, "disagree": 0}, "on_each_pair's_order": {"agree": 2, "disagree": 1}}, "PBE0-D3(BJ) against ωB97M-V": {"on_each_member's_sign": {"agree": 3, "disagree": 0}, "on_each_pair's_order": {"agree": 2, "disagree": 0, "too_close_to_tell": 1}, "mean_difference": -0.567, "mean_absolute_difference_as_percent_of_the_mean_size": 3.7, "mean_absolute_difference_in_changes_between_members_as_percent_of_their_mean_size": 48.2}, "r²SCAN-D4 against ωB97M-V": {"on_each_member's_sign": {"agree": 3, "disagree": 0}, "on_each_pair's_order": {"agree": 2, "disagree": 1}, "mean_difference": -6.27, "mean_absolute_difference_as_percent_of_the_mean_size": 8.7, "mean_absolute_difference_in_changes_between_members_as_percent_of_their_mean_size": 92.1}, "LC-ωPBE-D3(BJ) against ωB97M-V": {"on_each_member's_sign": {"agree": 3, "disagree": 0}, "on_each_pair's_order": {"agree": 2, "disagree": 0, "too_close_to_tell": 1}, "mean_difference": -1.43, "mean_absolute_difference_as_percent_of_the_mean_size": 3.1, "mean_absolute_difference_in_changes_between_members_as_percent_of_their_mean_size": 44.6}, "ωB97M-V in C-PCM against ωB97M-V": {"on_each_member's_sign": {"agree": 3, "disagree": 0}, "on_each_pair's_order": {"agree": 2, "disagree": 0, "too_close_to_tell": 1}, "mean_difference": 7.0, "mean_absolute_difference_as_percent_of_the_mean_size": 12.6, "mean_absolute_difference_in_changes_between_members_as_percent_of_their_mean_size": 151.1}}}, {"quantity": "the path's highest free energy above the separate reactants at 25 °C, in kJ/mol", "methods_and_checks": ["Each cluster is a free molecule, whose name gives the bond that breaks after a dash, or as atoms 1 and 2 of its SMILES, and one step's rate isn't a film's etch rate. The functionals' values are def2-TZVPD single points by PySCF 2.15.1, in SMD water unless another continuum is named, on B3LYP-D4's structures, which a learned potential proposed, and with B3LYP-D4's vibrations. Any CCSD(T) is Psi4 1.11's DLPNO, with MP2's correction to the basis limit and ωB97M-V's solvation. The separate reactants are the cluster alone, and the etchant with its waters, each at 1 mol/L but for water, which is pure. Every method's barrier is along the path whose top is the lowest found by ωB97M-V, though it may start from a minimum beside that path, and every method's highest free energy is on that same path, which needn't be the lowest by the other methods. These calculations missed their check against measurements. ωB97M-V's barriers are 13 kJ/mol (17%) off on average for molecules in water, and order 49 of 53 clearly different pairs rightly, but its differences are about as far off as the measured ones are large. Against films' etch rates it's 27 kJ/mol (30%) off for Si, Ge and their compounds, and 44 (54%) too low for metals' oxides. It orders only 24 of 35 clear pairs of films rightly, and wrongly makes nitride faster than silica in dilute HF, and Ge slower than Si in H₂O₂.", "Water's own path also runs in such a bath, so a barrier above water's doesn't mean that this etchant slows the step."], "members": [{"member": "Si(OSiH₃)₂(OH)–OSiH₃", "ωB97M-V": 71.8, "PBE0-D3(BJ)": 67.0, "r²SCAN-D4": 57.1, "LC-ωPBE-D3(BJ)": 66.3, "ωB97M-V in C-PCM": 68.7}, {"member": "Si(NHSiH₃)(OSiH₃)(OH)–OSiH₃", "ωB97M-V": 79.0, "PBE0-D3(BJ)": 80.2, "r²SCAN-D4": 77.1, "LC-ωPBE-D3(BJ)": 77.2, "ωB97M-V in C-PCM": 96.9}, {"member": "Si(NHSiH₃)₂(OH)–OSiH₃", "ωB97M-V": 65.1, "PBE0-D3(BJ)": 67.0, "r²SCAN-D4": 62.9, "LC-ωPBE-D3(BJ)": 65.8, "ωB97M-V in C-PCM": 71.3}], "agreement": {"margin": 4.0, "all methods": {"on_each_member's_sign": {"agree": 3, "disagree": 0}, "on_each_pair's_order": {"agree": 2, "disagree": 1}}, "PBE0-D3(BJ) against ωB97M-V": {"on_each_member's_sign": {"agree": 3, "disagree": 0}, "on_each_pair's_order": {"agree": 2, "disagree": 0, "too_close_to_tell": 1}, "mean_difference": -0.567, "mean_absolute_difference_as_percent_of_the_mean_size": 3.7, "mean_absolute_difference_in_changes_between_members_as_percent_of_their_mean_size": 48.2}, "r²SCAN-D4 against ωB97M-V": {"on_each_member's_sign": {"agree": 3, "disagree": 0}, "on_each_pair's_order": {"agree": 2, "disagree": 1}, "mean_difference": -6.27, "mean_absolute_difference_as_percent_of_the_mean_size": 8.7, "mean_absolute_difference_in_changes_between_members_as_percent_of_their_mean_size": 92.1}, "LC-ωPBE-D3(BJ) against ωB97M-V": {"on_each_member's_sign": {"agree": 3, "disagree": 0}, "on_each_pair's_order": {"agree": 2, "disagree": 0, "too_close_to_tell": 1}, "mean_difference": -2.2, "mean_absolute_difference_as_percent_of_the_mean_size": 3.7, "mean_absolute_difference_in_changes_between_members_as_percent_of_their_mean_size": 44.6}, "ωB97M-V in C-PCM against ωB97M-V": {"on_each_member's_sign": {"agree": 3, "disagree": 0}, "on_each_pair's_order": {"agree": 2, "disagree": 0, "too_close_to_tell": 1}, "mean_difference": 7.0, "mean_absolute_difference_as_percent_of_the_mean_size": 12.6, "mean_absolute_difference_in_changes_between_members_as_percent_of_their_mean_size": 151.1}}}]}